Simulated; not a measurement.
{"material": "P2₁/c Ba₃P₁₄(010) on Pm-3m SrTiO₃(110)", "family": "junctions of semiconductors and insulators", "design": {"substrate": "SrTiO3", "film": "Ba3P14", "fit": 1}, "method": "One abrupt interface between two stoichiometric slabs in vacuum, at 0 K, with the film strained to the substrate. Indices are on the axes of each space group's standard setting. Each crystal was relaxed beforehand in r²SCAN+rVV10 in VASP. The learned potential PET-MAD ranked its faces and endings, and with D3 chose the arrangement, and but for magnetic metals and some other magnets set the film's thinning and inner displacements and each slab's far face, which DFT holds as they are. r²SCAN+rVV10 in our DFT code (PAW, 480 eV, dipole correction) relaxed up to 6 Å on each side of the interface, and the same atoms of each slab alone, for up to three pairs of endings. The values are those of the pair with the highest work of separation less the cost of its two cuts, which is the potential's less what the bare slabs gain in DFT. Band edges are those of the unstrained bulk crystals in HSE06, plus any spin–orbit shift from r²SCAN in VASP, lined up by the atoms' potentials in each slab's middle, and followed to the interface along any field there.", "check_against_measurements": {"summary": "The valence offsets were compared with published measurements on 103 pairs, whatever face was measured, and the conduction offsets on 40, many of them derived from measured gaps. They were 0.91 and 0.93 eV off (root mean square). Half of the valence offsets were within 0.38 eV, but 19 missed by over 1 eV, and the worst by 3.9 eV. Sorted afterwards, those with a face that is said to be made neutral by a partly filled plane, or with a warning of a field, did no better than predicting no change, and those with a gap of over 6 eV were about 1.2 eV off. The work and the dipole are unchecked. About a fifth of the library was added after this comparison: most of its magnets, ordered alloys and semimetals, every crystal of over 24 atoms, and those with Pr, Nd or a noble gas.", "properties": {"valence offset": {"bar": "missed, with a mean error in a change of 0.92 eV, against a bar of 0.35 and 1.76 for predicting no change", "least_change_taken_as_resolved": "0.95 eV"}, "conduction offset": {"bar": "missed, with a mean error in a change of 0.70 eV, against a bar of 0.35 and 1.42 for predicting no change", "least_change_taken_as_resolved": "0.95 eV"}}}, "warnings": ["Only those faces of Ba₃P₁₄ that have small cells were tried, so it may have one of lower energy.", "Nothing tests how far the two crystals would react in time, or whether this interface could be grown. Other faces, endings or oxygen contents can give very different values."], "caution": "Some of these results are doubtful; see the notes after them.", "substrate": {"formula": "SrTiO3", "space_group": "Pm-3m", "lattice_lengths_A": [3.902, 3.902, 3.902], "face": "(110)", "cells_in_the_ending": 1, "outer_planes_before_relaxing": "O, SrTiO at 1.4 Å, O₂ at 2.8 Å (the cut goes through a plane of O₂, and leaves it partly filled, with O)", "on_the_relaxed_bare_face": "each element's outermost atom lies at a depth of 0.0 Å for O, 1.0 Å for Ti and 1.0 Å for Sr", "hse06_gap_eV": 3.34, "r2scan_rvv10_gap_without_spin_orbit_coupling_eV": 2.27, "spin_orbit_coupling_included": true, "bare_ionisation_energy_eV": 7.16, "bare_electron_affinity_eV": 3.82}, "film": {"formula": "Ba3P14", "space_group": "P2_1/c", "lattice_lengths_A": [6.536, 12.994, 11.892], "face": "(010)", "cells_in_the_ending": 1, "outer_planes_before_relaxing": "P, P at 0.8 Å, P at 1.2 Å, BaP at 1.6 Å (the cut goes through a plane of P₂, and leaves it partly filled, with P)", "on_the_relaxed_bare_face": "each element's outermost atom lies at a depth of 0.0 Å for P and 1.9 Å for Ba", "note": "The lattice lengths are the unstrained crystal's, and the bare levels the strained film's.", "hse06_gap_eV": 2.43, "r2scan_rvv10_gap_without_spin_orbit_coupling_eV": 1.98, "spin_orbit_coupling_included": true, "bare_ionisation_energy_eV": 5.94, "bare_electron_affinity_eV": 3.51}, "fit": "1 cell of Ba₃P₁₄(010) on 3 of SrTiO₃(110), with [100] along [1-11], in 64.6 Å² and 156 atoms; the film is strained by +3.4% and −4.3% in the plane and +0.5% along its normal", "values": {"valence_offset_eV": 1.81, "conduction_offset_eV": 0.91, "work_of_separation_J_per_m2": 0.8, "shortest_distance_across_A": 2.51, "interface_dipole_eV": 0.6, "alignment": "staggered (type II), with the lower conduction edge in SrTiO₃ and the higher valence edge in Ba₃P₁₄"}, "standard_errors": {}, "definitions": {"valence_offset_eV": "The film's valence edge less the substrate's.", "conduction_offset_eV": "The film's conduction edge less the substrate's.", "work_of_separation_J_per_m2": "The energy to part the interface into two relaxed slabs, with the film still strained.", "shortest_distance_across_A": "The shortest distance between an atom of the substrate and one of the film.", "interface_dipole_eV": "How far joining raises the film's levels against the substrate's, from where a common vacuum level puts them."}, "search": ["the learned potential PET-MAD, with D3's dispersion, relaxed 32 placings, and has a work of separation of 0.84 J/m² for this one", "SrTiO₃ ends, before relaxing and in one cell of its face, in O, SrTiO at 1.4 Å, O₂ at 2.8 Å (the cut goes through a plane of O₂, and leaves it partly filled, with O)", "Ba₃P₁₄ ends, before relaxing and in one cell of its face, in P, P at 0.8 Å, P at 1.2 Å, BaP at 1.6 Å (the cut goes through a plane of P₂, and leaves it partly filled, with P)"], "other_endings": [], "bonding": "shortest distance across 2.51 Å (Ba–O, the film's atom first); contacts within 1.17 times their covalent radii and 0.7 Å of both atoms' shortest: Ba–O 4.6 per nm² at 2.51–3.08 Å, P–Ti 3.1 per nm² at 2.81–3.00 Å, P–Sr 6.2 per nm² at 3.02–3.49 Å", "structure": {"cell_A": [[3.902, 5.518, 0.0], [-7.804, 5.518, 0.0], [0.0, 0.0, 53.76]], "symbols": "O Sr Ti O O O Sr Ti O O O Sr Ti O O O Sr Ti O O O Sr Ti O O O Sr Ti O O O Sr Ti O O O Sr Ti O O O Sr Ti O O O Sr Ti O O O Sr Ti O O O Sr Ti O O O Sr Ti O O O Sr Ti O O O Sr Ti O O O Sr Ti O O O Sr Ti O O O Sr Ti O O O Sr Ti O O O Sr Ti O O O Sr Ti O O P P P Ba P P P P Ba P P P P Ba P P P P P P Ba P P P P Ba P P P P Ba P P P P P P Ba P P P P Ba P P P P Ba P P P", "substrate_atoms": 105, "positions_from_the_learned_potential_A": [[-5.85, 4.44, 7.01], [-3.9, 5.59, 8.09], [-1.95, 8.55, 8.04], [-3.9, 8.12, 7.92], [-1.95, 6.72, 9.33], [-1.95, 9.48, 9.59], [-3.9, 8.31, 10.87], [-1.95, 5.58, 10.82], [-3.9, 5.5, 10.83], [-5.85, 4.14, 12.21], [-1.95, 6.9, 12.21], [-3.9, 5.52, 13.59], [-1.95, 8.28, 13.59], [-3.9, 8.28, 13.59], [-1.95, 6.9, 14.97], [-5.85, 4.14, 14.97], [-3.9, 8.28, 16.35], [-1.95, 5.52, 16.35], [-3.9, 5.52, 16.35], [-5.85, 4.14, 17.73], [-1.95, 6.9, 17.73], [-3.9, 5.52, 19.11], [-1.95, 8.28, 19.11], [-3.9, 8.28, 19.11], [-1.97, 6.92, 20.53], [-5.84, 4.15, 20.43], [-3.93, 8.27, 21.9], [-1.98, 5.58, 21.85], [-3.89, 5.44, 21.88], [-1.92, 9.45, 23.08], [-1.99, 6.7, 23.36], [-3.92, 5.52, 24.58], [-2.01, 8.45, 24.7], [-3.94, 8.27, 24.57], [-5.89, 4.36, 25.68], [1.95, 4.44, 7.01], [0.0, 0.07, 8.09], [1.95, 3.03, 8.04], [0.0, 2.6, 7.92], [-5.85, 6.72, 9.33], [1.95, 3.96, 9.59], [0.0, 2.79, 10.87], [-5.85, 5.58, 10.82], [-3.9, 11.02, 10.83], [1.95, 4.14, 12.21], [-5.85, 6.9, 12.21], [0.0, 0.0, 13.59], [1.95, 2.76, 13.59], [0.0, 2.76, 13.59], [-5.85, 6.9, 14.97], [1.95, 4.14, 14.97], [0.0, 2.76, 16.35], [-5.85, 5.52, 16.35], [0.0, 0.0, 16.35], [1.95, 4.14, 17.73], [-5.85, 6.9, 17.73], [0.0, 0.0, 19.11], [1.95, 2.76, 19.11], [0.0, 2.76, 19.11], [-5.86, 6.91, 20.55], [1.93, 4.15, 20.47], [0.03, 2.74, 21.78], [-5.88, 5.51, 21.92], [-3.92, 10.93, 21.9], [1.78, 3.96, 23.18], [-5.87, 6.69, 23.39], [-3.92, 11.0, 24.64], [1.9, 2.95, 24.73], [0.05, 2.41, 25.0], [1.76, 4.4, 25.81], [-1.95, 4.44, 7.01], [0.0, 5.59, 8.09], [-1.95, 3.03, 8.04], [0.0, 8.12, 7.92], [1.95, 6.72, 9.33], [-1.95, 3.96, 9.59], [-3.9, 2.79, 10.87], [1.95, 5.58, 10.82], [0.0, 5.5, 10.83], [-1.95, 4.14, 12.21], [-1.95, 1.38, 12.21], [0.0, 5.52, 13.59], [-1.95, 2.76, 13.59], [-3.9, 2.76, 13.59], [-1.95, 1.38, 14.97], [-1.95, 4.14, 14.97], [-3.9, 2.76, 16.35], [1.95, 5.52, 16.35], [0.0, 5.52, 16.35], [-1.95, 4.14, 17.73], [-1.95, 1.38, 17.73], [0.0, 5.52, 19.11], [-1.95, 2.76, 19.11], [-3.9, 2.76, 19.11], [-1.91, 1.39, 20.55], [-1.93, 4.15, 20.45], [-3.93, 2.79, 21.82], [1.94, 5.54, 21.86], [0.02, 5.58, 21.85], [-1.79, 3.96, 23.11], [2.03, 6.7, 23.41], [-0.04, 5.62, 24.45], [-1.94, 2.89, 24.54], [0.07, 8.19, 24.58], [-1.77, 4.15, 25.79], [0.95, 6.22, 46.75], [-1.0, 1.21, 45.87], [-4.08, 10.24, 45.5], [-0.59, 8.23, 44.84], [0.24, 4.89, 45.23], [2.07, 3.91, 44.39], [-1.63, 1.89, 43.85], [1.18, 5.64, 43.25], [-6.65, 6.27, 43.0], [-2.63, 6.66, 42.94], [-3.76, 4.99, 42.23], [-3.39, 8.53, 41.98], [-1.54, 7.5, 41.16], [-0.79, 3.93, 41.04], [-5.02, 7.91, 40.7], [-4.3, 5.88, 40.27], [-0.36, 0.8, 40.13], [-2.3, 6.32, 39.49], [1.55, 5.87, 39.34], [-3.07, 2.39, 38.92], [-2.79, 9.45, 38.54], [0.42, 1.98, 38.49], [-1.43, 3.0, 37.64], [2.12, 5.02, 37.39], [-0.62, 1.17, 36.66], [-0.74, 6.24, 36.54], [-4.77, 5.79, 36.43], [-3.6, 7.45, 35.7], [-3.98, 3.96, 35.44], [-5.83, 4.98, 34.61], [1.29, 3.04, 34.55], [-2.34, 4.56, 34.17], [-3.04, 6.6, 33.75], [0.81, 6.15, 33.6], [-5.04, 6.16, 32.97], [-1.09, 1.09, 32.82], [-4.36, 10.05, 32.41], [-0.51, 8.58, 32.01], [-0.03, 5.03, 31.95], [1.78, 3.93, 31.16], [-1.57, 1.89, 30.81], [1.07, 5.8, 30.15], [-6.47, 5.97, 30.06], [-3.01, 7.56, 30.09], [-3.25, 5.45, 29.64], [-4.15, 8.77, 28.57], [-1.95, 8.46, 28.34], [-0.11, 3.87, 27.63], [-5.17, 7.24, 27.39], [-3.62, 5.69, 27.53], [-1.8, 6.81, 26.95]], "relaxed_positions_A": [[-5.85, 4.44, 7.01], [-3.9, 5.59, 8.09], [-1.95, 8.55, 8.04], [-3.9, 8.12, 7.92], [-1.95, 6.72, 9.33], [-1.95, 9.48, 9.59], [-3.9, 8.31, 10.87], [-1.95, 5.58, 10.82], [-3.9, 5.5, 10.83], [-5.85, 4.14, 12.21], [-1.95, 6.9, 12.21], [-3.9, 5.52, 13.59], [-1.95, 8.28, 13.59], [-3.9, 8.28, 13.59], [-1.95, 6.9, 14.97], [-5.85, 4.14, 14.97], [-3.9, 8.28, 16.35], [-1.95, 5.52, 16.35], [-3.9, 5.52, 16.35], [-5.85, 4.14, 17.73], [-1.95, 6.9, 17.73], [-3.9, 5.52, 19.11], [-1.95, 8.28, 19.11], [-3.9, 8.28, 19.11], [-1.97, 6.91, 20.52], [-5.85, 4.15, 20.42], [-3.93, 8.26, 21.9], [-1.97, 5.58, 21.85], [-3.89, 5.45, 21.87], [-1.91, 9.45, 23.07], [-2.0, 6.71, 23.34], [-3.92, 5.51, 24.59], [-2.02, 8.46, 24.69], [-3.94, 8.29, 24.56], [-5.88, 4.38, 25.66], [1.95, 4.44, 7.01], [0.0, 0.07, 8.09], [1.95, 3.03, 8.04], [0.0, 2.6, 7.92], [-5.85, 6.72, 9.33], [1.95, 3.96, 9.59], [0.0, 2.79, 10.87], [-5.85, 5.58, 10.82], [-3.9, 11.02, 10.83], [1.95, 4.14, 12.21], [-5.85, 6.9, 12.21], [0.0, 0.0, 13.59], [1.95, 2.76, 13.59], [0.0, 2.76, 13.59], [-5.85, 6.9, 14.97], [1.95, 4.14, 14.97], [0.0, 2.76, 16.35], [-5.85, 5.52, 16.35], [0.0, 0.0, 16.35], [1.95, 4.14, 17.73], [-5.85, 6.9, 17.73], [0.0, 0.0, 19.11], [1.95, 2.76, 19.11], [0.0, 2.76, 19.11], [-5.87, 6.91, 20.54], [1.93, 4.15, 20.47], [0.03, 2.72, 21.79], [-5.87, 5.51, 21.92], [-3.92, 10.92, 21.9], [1.78, 3.96, 23.18], [-5.87, 6.69, 23.38], [-3.93, 10.99, 24.64], [1.88, 2.95, 24.74], [0.04, 2.39, 25.0], [1.73, 4.4, 25.81], [-1.95, 4.44, 7.01], [0.0, 5.59, 8.09], [-1.95, 3.03, 8.04], [0.0, 8.12, 7.92], [1.95, 6.72, 9.33], [-1.95, 3.96, 9.59], [-3.9, 2.79, 10.87], [1.95, 5.58, 10.82], [0.0, 5.5, 10.83], [-1.95, 4.14, 12.21], [-1.95, 1.38, 12.21], [0.0, 5.52, 13.59], [-1.95, 2.76, 13.59], [-3.9, 2.76, 13.59], [-1.95, 1.38, 14.97], [-1.95, 4.14, 14.97], [-3.9, 2.76, 16.35], [1.95, 5.52, 16.35], [0.0, 5.52, 16.35], [-1.95, 4.14, 17.73], [-1.95, 1.38, 17.73], [0.0, 5.52, 19.11], [-1.95, 2.76, 19.11], [-3.9, 2.76, 19.11], [-1.91, 1.39, 20.54], [-1.93, 4.15, 20.44], [-3.92, 2.78, 21.82], [1.94, 5.53, 21.87], [0.01, 5.58, 21.84], [-1.79, 3.96, 23.1], [2.03, 6.7, 23.4], [-0.04, 5.63, 24.45], [-1.94, 2.89, 24.54], [0.08, 8.19, 24.59], [-1.75, 4.18, 25.76], [0.96, 6.25, 46.77], [-0.99, 1.24, 45.9], [-4.07, 10.27, 45.52], [-0.58, 8.25, 44.86], [0.25, 4.92, 45.25], [2.09, 3.94, 44.41], [-1.62, 1.92, 43.87], [1.19, 5.66, 43.27], [-6.64, 6.3, 43.03], [-2.61, 6.69, 42.97], [-3.74, 5.01, 42.25], [-3.38, 8.56, 42.0], [-1.52, 7.52, 41.18], [-0.78, 3.96, 41.07], [-5.01, 7.94, 40.72], [-4.29, 5.9, 40.3], [-0.35, 0.83, 40.15], [-2.29, 6.35, 39.52], [1.56, 5.9, 39.37], [-3.06, 2.42, 38.94], [-2.77, 9.47, 38.57], [0.43, 2.01, 38.51], [-1.42, 3.03, 37.67], [2.13, 5.05, 37.41], [-0.61, 1.2, 36.68], [-0.73, 6.26, 36.56], [-4.76, 5.82, 36.46], [-3.59, 7.48, 35.73], [-3.97, 3.98, 35.47], [-5.82, 5.01, 34.64], [1.3, 3.06, 34.57], [-2.33, 4.59, 34.2], [-3.03, 6.63, 33.77], [0.82, 6.18, 33.62], [-5.03, 6.19, 32.99], [-1.08, 1.11, 32.84], [-4.35, 10.09, 32.41], [-0.51, 8.61, 32.04], [-0.02, 5.08, 31.96], [1.8, 3.99, 31.13], [-1.55, 1.95, 30.83], [1.08, 5.87, 30.15], [-6.44, 6.04, 30.11], [-3.01, 7.64, 30.08], [-3.22, 5.52, 29.7], [-4.16, 8.79, 28.52], [-1.97, 8.5, 28.28], [-0.15, 3.9, 27.67], [-5.16, 7.23, 27.37], [-3.61, 5.68, 27.59], [-1.8, 6.8, 26.96]], "largest_force_eV_per_A": 0.043}, "notes_on_the_results": {"warnings": ["SrTiO₃'s bare levels, and so the dipole, are those of its partly filled plane, and may be far from a real surface's. So may the line-up, where the crystals hardly bond.", "Ba₃P₁₄'s bare levels, and so the dipole, are those of its partly filled plane, and may be far from a real surface's. So may the line-up, where the crystals hardly bond."]}, "run_times": ["structure search with the learned potential PET-MAD and D3 (156 atoms): 409 s on 16 vCPUs (AMD EPYC).", "r²SCAN+rVV10 potentials and edges of a bulk crystal in our DFT code, 2 runs (5 to 34 atoms): 4 to 13 s each on 16 vCPUs (AMD EPYC).", "HSE06 band edges of a bulk crystal in our DFT code (5 atoms): 5 s on 16 vCPUs (Intel Xeon).", "HSE06 band edges of a bulk crystal in our DFT code (34 atoms): 10 s on 60 vCPUs (AMD EPYC).", "r²SCAN+rVV10 relaxation of a slab in our DFT code, 3 runs (51 to 156 atoms): 38 to 612 s each on 16 vCPUs (AMD EPYC).", "r²SCAN+rVV10 single point of a slab in our DFT code, 3 runs (51 to 156 atoms): 16 to 138 s each on 16 vCPUs (AMD EPYC)."]}